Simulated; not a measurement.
{"formula": "Ge(IO3)4", "space_group": "P-1", "property": "band gap", "method": {"name": "HSE06, without phonons or spin–orbit coupling, but for the values that name the coupling", "program": "dft", "known_error": "In our tests on crystals other than halides to which it gave 4 to 6 eV, HSE06 missed 14 measured band gaps by 0.4 eV on average, nearly always too narrow, and 28 edges of absorption by as much, either way."}, "notes": ["HSE06's band edges were sought on its k-mesh, at points where the ground state's bands lie at or near their edges, and where its own levels pointed to a narrower gap. So a place that symmetry doesn't fix is usually taken from those bands, and is only rough.", "The change that spin–orbit coupling makes to the gap is from HSE06 made self-consistent with it.", "Coordinates of k are in the reciprocal axes of the conventional cell."], "structure": {"cell": {"a": 4.824, "b": 6.325, "c": 8.041, "alpha": 86.67, "beta": 88.79, "gamma": 88.49}, "sites": [["Ge", "1a", 0, 0, 0], ["I", "2i", 0.0095, 0.2956, 0.661], ["I", "2i", 0.4949, 0.2232, 0.2459], ["O", "2i", 0.1554, 0.2277, 0.8717], ["O", "2i", 0.168, 0.5553, 0.6264], ["O", "2i", 0.1926, 0.0557, 0.1938], ["O", "2i", 0.2676, 0.1438, 0.55], ["O", "2i", 0.2979, 0.8129, 0.9458], ["O", "2i", 0.3388, 0.4701, 0.1831]], "relaxed_in": "r²SCAN+rVV10", "starting_structure": "a guess, made by putting other elements into another crystal's structure, and relaxing or resizing it with learned potentials"}, "values": {"band_gap_eV": 4.3, "gap_type": "indirect", "valence_top_at": "zone-boundary point k = (0, 0.5, 0.5)", "conduction_bottom_at": "near k = (0.29, 0.48, −0.07)", "least_direct_gap_eV": 4.54, "least_direct_gap_at": "near k = (0.3, 0.5, −0.17)", "band_gap_with_spin_orbit_eV": 4.24, "least_direct_gap_with_spin_orbit_eV": 4.48}, "ground_state": {"method": "r²SCAN+rVV10", "program": "dft", "energy_above_hull_meV_per_atom": 20, "band_gap_eV": 3.38, "band_gap_with_spin_orbit_eV": 3.33, "magnetic_order": "none"}, "run_times": {"this_property": ["HSE06 single point with band energies, 2 runs (17 atoms): 26 s (18 k-points, bands at 3 k-points) and 40 s (24 k-points, bands at 7 k-points) on 16 vCPUs (Intel Xeon).", "HSE06+SOC single point with band energies (17 atoms, 18 k-points, bands at 3 k-points): 4.4 min on 16 vCPUs (Intel Xeon).", "Together these used 88 vCPU-minutes."]}}